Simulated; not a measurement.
{"series": "Guests on sites of Cd at the coherent twin boundary on (1 1 1) in zinc-blende CdTe", "what_changes": "the guest", "about": "These values are gathered from the members' own records, and the series may have further members that aren't given here. A pair of members is compared in the methods that have both. The methods disagree on it if two put it in opposite orders, each by more than any stated margin, and it's otherwise too close to tell if one is within that margin. Signs are counted likewise. A percentage is null where the mean size is within the margin. Agreement between methods doesn't show that they're right.", "quantities": [{"quantity": "the segregation energy on the site nearest the fault's middle, in eV", "methods_and_checks": [{"for": ["Li on a site of Cd, at a charge of −1", "Na on a site of Cd, at a charge of −1", "Cu on a site of Cd, at a charge of −1", "Ag on a site of Cd, at a charge of −1"], "about": "Each energy is against a site far from the fault, and is negative where the fault binds the guest. The fault is polar: in r²SCAN an electron's potential energy steps by +0.008 eV across it, as the height rises towards the cation face. So a negative guest lies 0.008 eV higher anywhere above the fault, until free carriers screen the step. Its energies are shifted to count from the crystal on the other side, with the repeated cell's own field taken out. Every method takes r²SCAN's step, so they agree more than they otherwise would. r²SCAN relaxed a member in the DFT code, with plane waves and PAW, and any other functional is a single point on that structure, scaled to its own volume but for HSE06 and TASK. No segregation energy has been checked against a measurement."}, {"for": ["Be on a site of Cd, neutral", "Mg on a site of Cd, neutral", "Ca on a site of Cd, neutral", "Mn on a site of Cd, neutral", "Co on a site of Cd, neutral", "Zn on a site of Cd, neutral", "Hg on a site of Cd, neutral"], "about": "Each energy is against a site far from the fault, and is negative where the fault binds the guest. r²SCAN relaxed a member in the DFT code, with plane waves and PAW, and any other functional is a single point on that structure, scaled to its own volume but for HSE06 and TASK. No segregation energy has been checked against a measurement."}, {"for": ["Al on a site of Cd, at a charge of +1", "Sc on a site of Cd, at a charge of +1", "Fe on a site of Cd, at a charge of +1", "In on a site of Cd, at a charge of +1"], "about": "Each energy is against a site far from the fault, and is negative where the fault binds the guest. The fault is polar: in r²SCAN an electron's potential energy steps by +0.008 eV across it, as the height rises towards the cation face. So a positive guest lies 0.008 eV higher anywhere below the fault, until free carriers screen the step. Its energies are shifted to count from the crystal on the other side, with the repeated cell's own field taken out. Every method takes r²SCAN's step, so they agree more than they otherwise would. r²SCAN relaxed a member in the DFT code, with plane waves and PAW, and any other functional is a single point on that structure, scaled to its own volume but for HSE06 and TASK. No segregation energy has been checked against a measurement."}], "members": [{"member": "Li on a site of Cd, at a charge of −1", "r2SCAN": 0.003, "HSE06": 0.004, "PBEsol": 0.003}, {"member": "Be on a site of Cd, neutral", "r2SCAN": 0.02, "HSE06": 0.019, "PBEsol": 0.019}, {"member": "Na on a site of Cd, at a charge of −1", "r2SCAN": -0.01, "HSE06": -0.009, "PBEsol": -0.013}, {"member": "Mg on a site of Cd, neutral", "r2SCAN": -0.002, "HSE06": -0.001, "PBEsol": -0.003}, {"member": "Al on a site of Cd, at a charge of +1", "r2SCAN": 0.013, "HSE06": 0.014, "PBEsol": 0.012}, {"member": "Ca on a site of Cd, neutral", "r2SCAN": -0.019, "HSE06": -0.018, "PBEsol": -0.022}, {"member": "Sc on a site of Cd, at a charge of +1", "r2SCAN": -0.012, "HSE06": -0.01, "PBEsol": -0.017}, {"member": "Mn on a site of Cd, neutral", "r2SCAN": -0.001, "HSE06": -0.001, "PBEsol": -0.001}, {"member": "Fe on a site of Cd, at a charge of +1", "r2SCAN": 0.004, "HSE06": 0.005, "PBEsol": 0.0}, {"member": "Co on a site of Cd, neutral", "r2SCAN": 0.019, "HSE06": 0.013, "PBEsol": 0.026}, {"member": "Cu on a site of Cd, at a charge of −1", "r2SCAN": 0.023, "HSE06": 0.018, "PBEsol": 0.023}, {"member": "Zn on a site of Cd, neutral", "r2SCAN": 0.009, "HSE06": 0.008, "PBEsol": 0.009}, {"member": "Ag on a site of Cd, at a charge of −1", "r2SCAN": 0.008, "HSE06": 0.007, "PBEsol": 0.009}, {"member": "In on a site of Cd, at a charge of +1", "r2SCAN": 0.006, "HSE06": 0.007, "PBEsol": 0.005}, {"member": "Hg on a site of Cd, neutral", "r2SCAN": 0.002, "HSE06": 0.002, "PBEsol": 0.002}], "agreement": {"margin": 0.01, "all methods": {"on_each_member's_sign": {"agree": 5, "disagree": 0, "too_close_to_tell": 10}, "on_each_pair's_order": {"agree": 50, "disagree": 0, "too_close_to_tell": 55}}, "HSE06 against r2SCAN": {"on_each_member's_sign": {"agree": 5, "disagree": 0, "too_close_to_tell": 10}, "on_each_pair's_order": {"agree": 53, "disagree": 0, "too_close_to_tell": 52}, "mean_difference": -0.000333, "mean_absolute_difference_as_percent_of_the_mean_size": 15.2, "mean_absolute_difference_in_changes_between_members_as_percent_of_their_mean_size": 16.2}, "PBEsol against r2SCAN": {"on_each_member's_sign": {"agree": 6, "disagree": 0, "too_close_to_tell": 9}, "on_each_pair's_order": {"agree": 57, "disagree": 0, "too_close_to_tell": 48}, "mean_difference": -0.000733, "mean_absolute_difference_as_percent_of_the_mean_size": 17.9, "mean_absolute_difference_in_changes_between_members_as_percent_of_their_mean_size": 20.0}}}, {"quantity": "the segregation energy on the next site, 2.4 Å from the fault's middle, in eV", "methods_and_checks": [{"for": ["Li on a site of Cd, at a charge of −1", "Na on a site of Cd, at a charge of −1", "Cu on a site of Cd, at a charge of −1", "Ag on a site of Cd, at a charge of −1"], "about": "Each energy is against a site far from the fault, and is negative where the fault binds the guest. The fault is polar: in r²SCAN an electron's potential energy steps by +0.008 eV across it, as the height rises towards the cation face. So a negative guest lies 0.008 eV higher anywhere above the fault, until free carriers screen the step. Its energies are shifted to count from the crystal on the other side, with the repeated cell's own field taken out. Every method takes r²SCAN's step, so they agree more than they otherwise would. r²SCAN relaxed a member in the DFT code, with plane waves and PAW, and any other functional is a single point on that structure, scaled to its own volume but for HSE06 and TASK. No segregation energy has been checked against a measurement."}, {"for": ["Be on a site of Cd, neutral", "Mg on a site of Cd, neutral", "Ca on a site of Cd, neutral", "Mn on a site of Cd, neutral", "Co on a site of Cd, neutral", "Zn on a site of Cd, neutral", "Hg on a site of Cd, neutral"], "about": "Each energy is against a site far from the fault, and is negative where the fault binds the guest. r²SCAN relaxed a member in the DFT code, with plane waves and PAW, and any other functional is a single point on that structure, scaled to its own volume but for HSE06 and TASK. No segregation energy has been checked against a measurement."}, {"for": ["Al on a site of Cd, at a charge of +1", "Sc on a site of Cd, at a charge of +1", "Fe on a site of Cd, at a charge of +1", "In on a site of Cd, at a charge of +1"], "about": "Each energy is against a site far from the fault, and is negative where the fault binds the guest. The fault is polar: in r²SCAN an electron's potential energy steps by +0.008 eV across it, as the height rises towards the cation face. So a positive guest lies 0.008 eV higher anywhere below the fault, until free carriers screen the step. Its energies are shifted to count from the crystal on the other side, with the repeated cell's own field taken out. Every method takes r²SCAN's step, so they agree more than they otherwise would. r²SCAN relaxed a member in the DFT code, with plane waves and PAW, and any other functional is a single point on that structure, scaled to its own volume but for HSE06 and TASK. No segregation energy has been checked against a measurement."}], "members": [{"member": "Li on a site of Cd, at a charge of −1", "r2SCAN": 0.011, "HSE06": 0.01, "PBEsol": 0.009}, {"member": "Be on a site of Cd, neutral", "r2SCAN": -0.002, "HSE06": -0.003, "PBEsol": -0.005}, {"member": "Na on a site of Cd, at a charge of −1", "r2SCAN": 0.002, "HSE06": 0.001, "PBEsol": 0.001}, {"member": "Mg on a site of Cd, neutral", "r2SCAN": -0.003, "HSE06": -0.004, "PBEsol": -0.005}, {"member": "Al on a site of Cd, at a charge of +1", "r2SCAN": -0.003, "HSE06": -0.003, "PBEsol": -0.005}, {"member": "Ca on a site of Cd, neutral", "r2SCAN": -0.023, "HSE06": -0.023, "PBEsol": -0.024}, {"member": "Sc on a site of Cd, at a charge of +1", "r2SCAN": -0.011, "HSE06": -0.012, "PBEsol": -0.014}, {"member": "Mn on a site of Cd, neutral", "r2SCAN": -0.001, "HSE06": -0.003, "PBEsol": -0.001}, {"member": "Fe on a site of Cd, at a charge of +1", "r2SCAN": 0.005, "HSE06": 0.002, "PBEsol": 0.005}, {"member": "Co on a site of Cd, neutral", "r2SCAN": 0.005, "HSE06": 0.001, "PBEsol": 0.006}, {"member": "Cu on a site of Cd, at a charge of −1", "r2SCAN": 0.016, "HSE06": 0.013, "PBEsol": 0.014}, {"member": "Zn on a site of Cd, neutral", "r2SCAN": 0.001, "HSE06": 0.0, "PBEsol": 0.0}, {"member": "Ag on a site of Cd, at a charge of −1", "r2SCAN": 0.014, "HSE06": 0.013, "PBEsol": 0.014}, {"member": "In on a site of Cd, at a charge of +1", "r2SCAN": 0.001, "HSE06": 0.0, "PBEsol": 0.001}, {"member": "Hg on a site of Cd, neutral", "r2SCAN": 0.005, "HSE06": 0.005, "PBEsol": 0.005}], "agreement": {"margin": 0.01, "all methods": {"on_each_member's_sign": {"agree": 4, "disagree": 0, "too_close_to_tell": 11}, "on_each_pair's_order": {"agree": 39, "disagree": 0, "too_close_to_tell": 66}}, "HSE06 against r2SCAN": {"on_each_member's_sign": {"agree": 4, "disagree": 0, "too_close_to_tell": 11}, "on_each_pair's_order": {"agree": 43, "disagree": 0, "too_close_to_tell": 62}, "mean_difference": -0.00133, "mean_absolute_difference_as_percent_of_the_mean_size": null, "mean_absolute_difference_in_changes_between_members_as_percent_of_their_mean_size": 11.6}, "PBEsol against r2SCAN": {"on_each_member's_sign": {"agree": 4, "disagree": 0, "too_close_to_tell": 11}, "on_each_pair's_order": {"agree": 39, "disagree": 0, "too_close_to_tell": 66}, "mean_difference": -0.00107, "mean_absolute_difference_as_percent_of_the_mean_size": null, "mean_absolute_difference_in_changes_between_members_as_percent_of_their_mean_size": 13.2}}}]}